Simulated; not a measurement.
{"series": "Reactions with CH3CH2OH in the gas: protolysis, by its H–CH3CH2O, at a precursor's Cl", "what_changes": "the precursor, which may be a fragment of one or the product of its earlier exchanges, and may never have been made", "about": "These values are gathered from the members' own records, and the series may have further members that aren't given here. A pair of members is compared in the methods that have both. The methods disagree on it if two put it in opposite orders, each by more than any stated margin, and it's otherwise too close to tell if one is within that margin. Signs are counted likewise. A percentage is null where the mean size is within the margin. Agreement between methods doesn't show that they're right.", "quantities": [{"quantity": "the reaction's enthalpy at 298 K, in kJ/mol", "methods_and_checks": ["Single points in def2-TZVPD in PySCF, on ωB97X-D3(BJ) structures (or in a few cases ωB97X-V's) that the learned potential OrbMol-v2 proposed, with harmonic thermal terms. Each is one reaction of free molecules in the gas, which was listed by rule, and the pair may react faster in another way. Against measurements on small molecules, ωB97M-V missed three of our five marks. Its reaction enthalpies are off by 7 kJ/mol on average (8%) in 27 cases with no transition metal, which passed, and by 20 (24%) in 14 with one, which missed. Its 16 rates of abstraction are off threefold on average, which passed. Its 12 other rates are off twentyfold, and their changes between like cases by 106%, which missed. The worst are its only two of transition metals: Ti(NMe2)4 with NH3 is ten million times too slow, for no known reason, and Fe(CO)4 with H2, which changes spin, 20,000 times too fast. Its 20 activation energies are off by 7 kJ/mol (42%), which missed. In that order CCSD(T), which lacks that Ti case, is off by 6%, 16%, elevenfold, eightfold and 21%. Four more cases have no calculated rate. Nearly all the rates are of silanes and germanes, and none is of Mo, W, Ru, Rh or Ir, nor of an exchange between centres, a silylation, an addition to an oxo or a transfer of O."], "members": [{"member": "Al(CH3)2Cl + CH3CH2OH → Al(CH3CH2O)(CH3)2 + HCl", "ωB97M-V": 27.5, "PW6B95-D3(BJ)": 29.4, "PBE0-D3(BJ)": 32.7, "r²SCAN-D4": 28.1}, {"member": "AlCl3 + CH3CH2OH → Al(CH3CH2O)Cl2 + HCl", "note": "Its own record has doubts.", "ωB97M-V": 12.6, "PW6B95-D3(BJ)": 14.3, "PBE0-D3(BJ)": 17.4, "r²SCAN-D4": 13.3}, {"member": "BCl3 + CH3CH2OH → BCl2OCH2CH3 + HCl", "ωB97M-V": -71.0, "PW6B95-D3(BJ)": -69.0, "PBE0-D3(BJ)": -64.9, "r²SCAN-D4": -68.0}, {"member": "CuCl + CH3CH2OH → Cu(CH3CH2O) + HCl", "note": "Its own record has doubts.", "ωB97M-V": 126.0, "PW6B95-D3(BJ)": 123.9, "PBE0-D3(BJ)": 124.8, "r²SCAN-D4": 108.6}, {"member": "GeCl4 + CH3CH2OH → GeCl3OCH2CH3 + HCl", "ωB97M-V": 13.5, "PW6B95-D3(BJ)": 17.2, "PBE0-D3(BJ)": 18.9, "r²SCAN-D4": 12.6}, {"member": "HfCl4 + CH3CH2OH → Hf(CH3CH2O)Cl3 + HCl", "ωB97M-V": -9.3, "PW6B95-D3(BJ)": -6.7, "PBE0-D3(BJ)": -4.3, "r²SCAN-D4": -6.5}, {"member": "InCl3 + CH3CH2OH → In(CH3CH2O)Cl2 + HCl", "ωB97M-V": 76.4, "PW6B95-D3(BJ)": 78.2, "PBE0-D3(BJ)": 79.3, "r²SCAN-D4": 72.5}, {"member": "MoCl4 + CH3CH2OH → Mo(CH3CH2O)Cl3 + HCl (MoCl4 as a triplet) (Mo(CH3CH2O)Cl3 as a triplet)", "note": "Its own record has doubts.", "ωB97M-V": 4.4, "PW6B95-D3(BJ)": 10.5, "PBE0-D3(BJ)": 11.3, "r²SCAN-D4": 8.2}, {"member": "MoCl5 + CH3CH2OH → Mo(CH3CH2O)Cl4 + HCl", "ωB97M-V": -57.2, "PW6B95-D3(BJ)": -46.1, "PBE0-D3(BJ)": -45.6, "r²SCAN-D4": -48.5}, {"member": "MoO2Cl2 + CH3CH2OH → MoO2(CH3CH2O)Cl + HCl", "ωB97M-V": -1.9, "PW6B95-D3(BJ)": 1.4, "PBE0-D3(BJ)": 2.0, "r²SCAN-D4": -2.4}, {"member": "MoOCl4 + CH3CH2OH → MoO(CH3CH2O)Cl3 + HCl", "ωB97M-V": -44.6, "PW6B95-D3(BJ)": -36.6, "PBE0-D3(BJ)": -35.9, "r²SCAN-D4": -40.0}, {"member": "NbCl5 + CH3CH2OH → Nb(CH3CH2O)Cl4 + HCl", "note": "Its own record has doubts.", "ωB97M-V": -46.1, "PW6B95-D3(BJ)": -38.4, "PBE0-D3(BJ)": -37.6, "r²SCAN-D4": -40.9}, {"member": "NiCl2 + CH3CH2OH → Ni(CH3CH2O)Cl + HCl (NiCl2 as a triplet) (Ni(CH3CH2O)Cl as a triplet)", "note": "Its own record has doubts.", "ωB97M-V": 53.5, "PW6B95-D3(BJ)": 50.3, "PBE0-D3(BJ)": 51.0, "r²SCAN-D4": 42.1}, {"member": "PtCl2(CO)2 + CH3CH2OH → Pt(CH3CH2O)Cl(CO)2 + HCl", "ωB97M-V": 74.0, "PW6B95-D3(BJ)": 73.3, "PBE0-D3(BJ)": 75.3, "r²SCAN-D4": 64.6}, {"member": "RhCl(CO)2 + CH3CH2OH → Rh(CH3CH2O)(CO)2 + HCl", "ωB97M-V": 51.8, "PW6B95-D3(BJ)": 51.8, "PBE0-D3(BJ)": 51.9, "r²SCAN-D4": 40.1}, {"member": "RhCl3 + CH3CH2OH → Rh(CH3CH2O)Cl2 + HCl", "note": "Its own record has doubts.", "ωB97M-V": 12.2, "PW6B95-D3(BJ)": 11.5, "PBE0-D3(BJ)": 8.6, "r²SCAN-D4": -5.7}, {"member": "ScCl3 + CH3CH2OH → Sc(CH3CH2O)Cl2 + HCl", "note": "Its own record has doubts.", "ωB97M-V": 8.1, "PW6B95-D3(BJ)": 9.8, "PBE0-D3(BJ)": 11.7, "r²SCAN-D4": 9.9}, {"member": "ScCp2Cl + CH3CH2OH → Sc(CH3CH2O)Cp2 + HCl (Cp is cyclopentadienyl, C5H5)", "ωB97M-V": 50.7, "PW6B95-D3(BJ)": 52.3, "PBE0-D3(BJ)": 54.9, "r²SCAN-D4": 47.2}, {"member": "SiCl(CH3)3 + CH3CH2OH → Si(CH3)3(OCH2CH3) + HCl", "ωB97M-V": 4.3, "PW6B95-D3(BJ)": 7.1, "PBE0-D3(BJ)": 11.1, "r²SCAN-D4": 5.6}, {"member": "SiCl4 + CH3CH2OH → SiCl3OCH2CH3 + HCl", "note": "Its own record has doubts.", "ωB97M-V": -32.6, "PW6B95-D3(BJ)": -29.8, "PBE0-D3(BJ)": -26.1, "r²SCAN-D4": -31.7}, {"member": "SiH2Cl2 + CH3CH2OH → SiH2ClOCH2CH3 + HCl", "note": "Its own record has doubts.", "ωB97M-V": -17.3, "PW6B95-D3(BJ)": -14.7, "PBE0-D3(BJ)": -11.0, "r²SCAN-D4": -16.1}, {"member": "SiHCl3 + CH3CH2OH → SiHCl2OCH2CH3 + HCl", "note": "Its own record has doubts.", "ωB97M-V": -28.7, "PW6B95-D3(BJ)": -26.1, "PBE0-D3(BJ)": -22.3, "r²SCAN-D4": -27.4}, {"member": "SnCl2 + CH3CH2OH → Sn(CH3CH2O)Cl + HCl", "ωB97M-V": 47.3, "PW6B95-D3(BJ)": 51.1, "PBE0-D3(BJ)": 52.9, "r²SCAN-D4": 46.6}, {"member": "SnCl4 + CH3CH2OH → Sn(CH3CH2O)Cl3 + HCl", "ωB97M-V": 46.3, "PW6B95-D3(BJ)": 48.9, "PBE0-D3(BJ)": 50.9, "r²SCAN-D4": 44.5}, {"member": "Ta(CH3)3Cl2 + CH3CH2OH → Ta(CH3CH2O)(CH3)3Cl + HCl", "ωB97M-V": -17.6, "PW6B95-D3(BJ)": -15.4, "PBE0-D3(BJ)": -12.9, "r²SCAN-D4": -16.8}, {"member": "TaCl5 + CH3CH2OH → Ta(CH3CH2O)Cl4 + HCl", "note": "Its own record has doubts.", "ωB97M-V": -42.4, "PW6B95-D3(BJ)": -35.1, "PBE0-D3(BJ)": -33.4, "r²SCAN-D4": -37.0}, {"member": "TiCl4 + CH3CH2OH → Ti(CH3CH2O)Cl3 + HCl", "ωB97M-V": -25.6, "PW6B95-D3(BJ)": -21.2, "PBE0-D3(BJ)": -20.2, "r²SCAN-D4": -20.8}, {"member": "WCl5 + CH3CH2OH → W(CH3CH2O)Cl4 + HCl", "note": "Its own record has doubts.", "ωB97M-V": -56.2, "PW6B95-D3(BJ)": -46.7, "PBE0-D3(BJ)": -45.3, "r²SCAN-D4": -48.6}, {"member": "WCl6 + CH3CH2OH → W(CH3CH2O)Cl5 + HCl", "note": "Its own record has doubts.", "ωB97M-V": -71.4, "PW6B95-D3(BJ)": -59.6, "PBE0-D3(BJ)": -58.9, "r²SCAN-D4": -62.4}, {"member": "WO2Cl2 + CH3CH2OH → WO2(CH3CH2O)Cl + HCl", "ωB97M-V": -7.1, "PW6B95-D3(BJ)": -3.6, "PBE0-D3(BJ)": -2.3, "r²SCAN-D4": -5.7}, {"member": "WOCl4 + CH3CH2OH → WO(CH3CH2O)Cl3 + HCl", "note": "Its own record has doubts.", "ωB97M-V": -40.2, "PW6B95-D3(BJ)": -34.1, "PBE0-D3(BJ)": -32.5, "r²SCAN-D4": -37.0}, {"member": "ZrCl4 + CH3CH2OH → Zr(CH3CH2O)Cl3 + HCl", "ωB97M-V": -11.9, "PW6B95-D3(BJ)": -8.0, "PBE0-D3(BJ)": -6.1, "r²SCAN-D4": -7.6}], "agreement": {"margin": 4.0, "all methods": {"on_each_member's_sign": {"agree": 29, "disagree": 1, "too_close_to_tell": 2}, "on_each_pair's_order": {"agree": 453, "disagree": 6, "too_close_to_tell": 37}}, "PW6B95-D3(BJ) against ωB97M-V": {"on_each_member's_sign": {"agree": 30, "disagree": 0, "too_close_to_tell": 2}, "on_each_pair's_order": {"agree": 464, "disagree": 0, "too_close_to_tell": 32}, "mean_difference": 3.51, "mean_absolute_difference_as_percent_of_the_mean_size": 10.6, "mean_absolute_difference_in_changes_between_members_as_percent_of_their_mean_size": 7.2}, "PBE0-D3(BJ) against ωB97M-V": {"on_each_member's_sign": {"agree": 30, "disagree": 0, "too_close_to_tell": 2}, "on_each_pair's_order": {"agree": 463, "disagree": 0, "too_close_to_tell": 33}, "mean_difference": 5.25, "mean_absolute_difference_as_percent_of_the_mean_size": 15.3, "mean_absolute_difference_in_changes_between_members_as_percent_of_their_mean_size": 7.5}, "r²SCAN-D4 against ωB97M-V": {"on_each_member's_sign": {"agree": 30, "disagree": 1, "too_close_to_tell": 1}, "on_each_pair's_order": {"agree": 454, "disagree": 6, "too_close_to_tell": 36}, "mean_difference": -0.209, "mean_absolute_difference_as_percent_of_the_mean_size": 12.7, "mean_absolute_difference_in_changes_between_members_as_percent_of_their_mean_size": 13.2}}}, {"quantity": "the enthalpy of the fastest path's highest saddle over the free reactants at 298 K, in kJ/mol", "methods_and_checks": ["Single points in def2-TZVPD in PySCF, on ωB97X-D3(BJ) structures (or in a few cases ωB97X-V's) that the learned potential OrbMol-v2 proposed, with harmonic thermal terms. Each is one reaction of free molecules in the gas, which was listed by rule, and the pair may react faster in another way. Against measurements on small molecules, ωB97M-V missed three of our five marks. Its reaction enthalpies are off by 7 kJ/mol on average (8%) in 27 cases with no transition metal, which passed, and by 20 (24%) in 14 with one, which missed. Its 16 rates of abstraction are off threefold on average, which passed. Its 12 other rates are off twentyfold, and their changes between like cases by 106%, which missed. The worst are its only two of transition metals: Ti(NMe2)4 with NH3 is ten million times too slow, for no known reason, and Fe(CO)4 with H2, which changes spin, 20,000 times too fast. Its 20 activation energies are off by 7 kJ/mol (42%), which missed. In that order CCSD(T), which lacks that Ti case, is off by 6%, 16%, elevenfold, eightfold and 21%. Four more cases have no calculated rate. Nearly all the rates are of silanes and germanes, and none is of Mo, W, Ru, Rh or Ir, nor of an exchange between centres, a silylation, an addition to an oxo or a transfer of O."], "members": [{"member": "BCl3 + CH3CH2OH → BCl2OCH2CH3 + HCl", "ωB97M-V": 15.7, "PW6B95-D3(BJ)": 20.4, "PBE0-D3(BJ)": 10.6, "r²SCAN-D4": 4.3}, {"member": "GeCl4 + CH3CH2OH → GeCl3OCH2CH3 + HCl", "ωB97M-V": 60.1, "PW6B95-D3(BJ)": 63.4, "PBE0-D3(BJ)": 56.3, "r²SCAN-D4": 49.0}, {"member": "HfCl4 + CH3CH2OH → Hf(CH3CH2O)Cl3 + HCl", "ωB97M-V": -7.4, "PW6B95-D3(BJ)": -2.8, "PBE0-D3(BJ)": -8.0, "r²SCAN-D4": -14.0}, {"member": "MoCl4 + CH3CH2OH → Mo(CH3CH2O)Cl3 + HCl (MoCl4 as a triplet) (Mo(CH3CH2O)Cl3 as a triplet)", "note": "Its own record has doubts.", "ωB97M-V": -11.0, "PW6B95-D3(BJ)": -3.1, "PBE0-D3(BJ)": -11.3, "r²SCAN-D4": -15.9}, {"member": "MoCl5 + CH3CH2OH → Mo(CH3CH2O)Cl4 + HCl", "ωB97M-V": -6.3, "PW6B95-D3(BJ)": -3.8, "PBE0-D3(BJ)": -9.7, "r²SCAN-D4": -20.2}, {"member": "MoO2Cl2 + CH3CH2OH → MoO2(CH3CH2O)Cl + HCl", "ωB97M-V": 21.4, "PW6B95-D3(BJ)": 25.7, "PBE0-D3(BJ)": 17.4, "r²SCAN-D4": 9.6}, {"member": "MoOCl4 + CH3CH2OH → MoO(CH3CH2O)Cl3 + HCl", "ωB97M-V": -3.2, "PW6B95-D3(BJ)": 0.4, "PBE0-D3(BJ)": -5.4, "r²SCAN-D4": -15.2}, {"member": "NbCl5 + CH3CH2OH → Nb(CH3CH2O)Cl4 + HCl", "note": "Its own record has doubts.", "ωB97M-V": -11.6, "PW6B95-D3(BJ)": -7.1, "PBE0-D3(BJ)": -11.8, "r²SCAN-D4": -20.4}, {"member": "PtCl2(CO)2 + CH3CH2OH → Pt(CH3CH2O)Cl(CO)2 + HCl", "ωB97M-V": 82.4, "PW6B95-D3(BJ)": 91.0, "PBE0-D3(BJ)": 93.4, "r²SCAN-D4": 93.1}, {"member": "RhCl(CO)2 + CH3CH2OH → Rh(CH3CH2O)(CO)2 + HCl", "ωB97M-V": 29.8, "PW6B95-D3(BJ)": 34.7, "PBE0-D3(BJ)": 26.4, "r²SCAN-D4": 13.5}, {"member": "SiCl(CH3)3 + CH3CH2OH → Si(CH3)3(OCH2CH3) + HCl", "ωB97M-V": 86.1, "PW6B95-D3(BJ)": 88.1, "PBE0-D3(BJ)": 89.1, "r²SCAN-D4": 86.1}, {"member": "SiCl4 + CH3CH2OH → SiCl3OCH2CH3 + HCl", "note": "Its own record has doubts.", "ωB97M-V": 57.3, "PW6B95-D3(BJ)": 58.5, "PBE0-D3(BJ)": 54.3, "r²SCAN-D4": 50.9}, {"member": "SiH2Cl2 + CH3CH2OH → SiH2ClOCH2CH3 + HCl", "note": "Its own record has doubts.", "ωB97M-V": 28.2, "PW6B95-D3(BJ)": 29.8, "PBE0-D3(BJ)": 24.7, "r²SCAN-D4": 21.2}, {"member": "SiHCl3 + CH3CH2OH → SiHCl2OCH2CH3 + HCl", "note": "Its own record has doubts.", "ωB97M-V": 40.2, "PW6B95-D3(BJ)": 41.4, "PBE0-D3(BJ)": 37.2, "r²SCAN-D4": 34.0}, {"member": "SnCl4 + CH3CH2OH → Sn(CH3CH2O)Cl3 + HCl", "ωB97M-V": 40.5, "PW6B95-D3(BJ)": 43.5, "PBE0-D3(BJ)": 36.2, "r²SCAN-D4": 26.4}, {"member": "Ta(CH3)3Cl2 + CH3CH2OH → Ta(CH3CH2O)(CH3)3Cl + HCl", "ωB97M-V": 12.7, "PW6B95-D3(BJ)": 15.7, "PBE0-D3(BJ)": 11.5, "r²SCAN-D4": 3.8}, {"member": "TaCl5 + CH3CH2OH → Ta(CH3CH2O)Cl4 + HCl", "note": "Its own record has doubts.", "ωB97M-V": -17.3, "PW6B95-D3(BJ)": -12.6, "PBE0-D3(BJ)": -16.6, "r²SCAN-D4": -24.6}, {"member": "TiCl4 + CH3CH2OH → Ti(CH3CH2O)Cl3 + HCl", "ωB97M-V": 13.8, "PW6B95-D3(BJ)": 15.6, "PBE0-D3(BJ)": 8.2, "r²SCAN-D4": 2.5}, {"member": "WCl5 + CH3CH2OH → W(CH3CH2O)Cl4 + HCl", "note": "Its own record has doubts.", "ωB97M-V": -17.7, "PW6B95-D3(BJ)": -12.1, "PBE0-D3(BJ)": -18.5, "r²SCAN-D4": -27.0}, {"member": "WCl6 + CH3CH2OH → W(CH3CH2O)Cl5 + HCl", "note": "Its own record has doubts.", "ωB97M-V": 56.2, "PW6B95-D3(BJ)": 65.9, "PBE0-D3(BJ)": 62.4, "r²SCAN-D4": 54.3}, {"member": "WO2Cl2 + CH3CH2OH → WO2(CH3CH2O)Cl + HCl", "ωB97M-V": 12.6, "PW6B95-D3(BJ)": 16.3, "PBE0-D3(BJ)": 9.1, "r²SCAN-D4": 1.7}, {"member": "WOCl4 + CH3CH2OH → WO(CH3CH2O)Cl3 + HCl", "note": "Its own record has doubts.", "ωB97M-V": -11.2, "PW6B95-D3(BJ)": -5.5, "PBE0-D3(BJ)": -12.4, "r²SCAN-D4": -21.0}, {"member": "ZrCl4 + CH3CH2OH → Zr(CH3CH2O)Cl3 + HCl", "ωB97M-V": -5.7, "PW6B95-D3(BJ)": -0.4, "PBE0-D3(BJ)": -6.8, "r²SCAN-D4": -12.5}], "agreement": {"margin": 4.0, "all methods": {"on_each_member's_sign": {"agree": 15, "disagree": 0, "too_close_to_tell": 8}, "on_each_pair's_order": {"agree": 221, "disagree": 2, "too_close_to_tell": 30}}, "PW6B95-D3(BJ) against ωB97M-V": {"on_each_member's_sign": {"agree": 18, "disagree": 0, "too_close_to_tell": 5}, "on_each_pair's_order": {"agree": 224, "disagree": 0, "too_close_to_tell": 29}, "mean_difference": 4.23, "mean_absolute_difference_as_percent_of_the_mean_size": 15.0, "mean_absolute_difference_in_changes_between_members_as_percent_of_their_mean_size": 7.0}, "PBE0-D3(BJ) against ωB97M-V": {"on_each_member's_sign": {"agree": 22, "disagree": 0, "too_close_to_tell": 1}, "on_each_pair's_order": {"agree": 225, "disagree": 0, "too_close_to_tell": 28}, "mean_difference": -1.27, "mean_absolute_difference_as_percent_of_the_mean_size": 11.0, "mean_absolute_difference_in_changes_between_members_as_percent_of_their_mean_size": 10.5}, "r²SCAN-D4 against ωB97M-V": {"on_each_member's_sign": {"agree": 19, "disagree": 0, "too_close_to_tell": 4}, "on_each_pair's_order": {"agree": 222, "disagree": 1, "too_close_to_tell": 30}, "mean_difference": -8.09, "mean_absolute_difference_as_percent_of_the_mean_size": 32.0, "mean_absolute_difference_in_changes_between_members_as_percent_of_their_mean_size": 15.9}}}]}